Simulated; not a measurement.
{"subject": "Diffusion of Si along the Σ9 (221)[1-10] symmetric tilt boundary of Al (fcc)", "series": ["Solutes and the host's own atoms diffusing along the Σ9 (221)[1-10] symmetric tilt boundary of Al (fcc), in which the moving element changes", "Diffusion of Si along grain boundaries of Al (fcc), in which the boundary changes", "Diffusion of Si along the Σ9 (221)[1-10] symmetric tilt boundary of metals, in which the host changes"], "method": "Plane-wave PAW r²SCAN, at a cutoff of 300 eV, with no spin–orbit coupling, zero-point energy, tunnelling or entropy. The periodic cell has 160 sites and one defect, 10.2 Å from its images. Its size is fixed, as are the atoms at its second boundary, 13.7 Å away. The perfect crystal's cell has 108 sites, and meshes that are about as dense. A learned potential proposed the defect's forms and the hops between them, some of several atoms at once, within about 4.5 Å of the boundary. An optimiser of ours then relaxed on r²SCAN's forces the forms that might be lowest, and the forms and saddles of the lowest routes, aiming at 0.03 eV/Å, on 4 k-points and with a Gaussian smearing of 0.25 eV. Those runs had no spin. It passed by those of the host's hops that the potential, corrected by the case's DFT results, put about 0.3 eV or more under their route's top. For some lesser hop it found only a path that stays under the route's top, and no saddle. Each relaxed hop was traced from end to end, in steps that move no atom by more than about 1 Å, so a short one may have no points but its ends and its top. No frequencies were calculated. Each energy is a single point on 22 k-points, with a search for lower electronic states, extrapolated from a smearing of 0.15 eV. There the program solves a few k-points and interpolates to the rest, and the search's trials take a coarser mesh. The other methods are such single points on r²SCAN's deciding structures, on 22 k-points, scaled to their own volume of Al: PBEsol (300 eV, lengths × 1.0048) and RPBE (300 eV, lengths × 1.0177). Lengths, charges and moments are r²SCAN's. A route is a chain of hops that carries Si on without end, at least partly along the named direction, and its migration barrier is its highest point over that defect's lowest form. A guest and its vacancy or extra atom travel together, within about half the cell's width, so routes on which they part are left out. Each activation energy counts from the lowest state in its own cell, so where the boundary binds the mover it can have a higher one than the crystal and still carry more. An activation energy adds the cost of forming that defect from the lowest state of Si in the same cell, with the host's atoms taken from or given to the perfect crystal.", "known_errors": "In random cases without a gap, a second search, twice as hard and on another potential, changed the easiest direction's value by 0.03 eV on average (2% of the mean value), and by over 0.1 eV in 4 of 32, and the other direction's by 0.02 eV on average (1% of the mean value), and by over 0.1 eV in 3 of 32. In tests, mostly of metals' grain boundaries, a new search in a cell of about twice the area changed the easiest direction's value by 0.15 eV on average (8% of the mean value), and by over 0.1 eV in 7 of 12, and the other direction's by 0.13 eV on average (6% of the mean value), and by over 0.1 eV in 3 of 11. One ordered boundary or interface at 0 K isn't a real one, which is more disordered and has many routes.", "lab_check": "This sort missed its lab check, of activation energies in metals. Differences between guests in one metal were off by 0.41 eV, or 148% of their measured size. Differences between metals' self-diffusion were off by 0.50 eV, or 54% of their measured size. Most guests' measurements are of the triple product, which includes segregation, and were compared with the route's top over the guest in the perfect crystal. The median of three of our higher-energy boundaries stood for a polycrystal. Each was taken in its easiest direction, though a real polycrystal needs the harder ones too.", "clean_boundary": {"method": "r²SCAN", "crystal": "fcc", "sigma": 9, "disorientation_deg": 38.94, "energy_J_m2": 0.585, "excess_volume_A": 0.42, "work_of_separation_J_m2": 1.55, "roomiest_hole_radius_A": 2.22, "roomiest_hole_radius_in_the_bulk_A": 2.0, "repeat_in_coincidence_cells": 1, "found_by": "A search of 1,382 trials on interatomic potentials, ranked by the learned PET-MAD, varied the grains' slide, the boundary's number of atoms and its repeat, at the crystal's composition. r²SCAN relaxed the lowest candidates, and this is the lowest of those that ended soundly, or the simplest that ties with it. Another form lies within 3% of its energy."}, "in_the_perfect_crystal": [{"defect": "Si on a site", "searched": {"PET-MAD": {"starts": 5, "forms": 1}, "r²SCAN": {"forms": 1}}, "forms": [{"form": "A", "Si": {"neighbours_A": {"Al": [2.8, 2.8, 2.81, 2.81, 2.81, 2.81, 2.81, 2.81, 2.81, 2.81, 2.81, 2.81]}, "next_atom_beyond_those_A": 3.98, "Voronoi_volume_A3": 15.7, "from_the_nearest_Al_site_A": 0.01}, "over_the_lowest_form_eV": {"r²SCAN": 0.0}}], "lowest_form_over_the_lowest_state_of_Si_here_eV": {"r²SCAN": 0.0, "PBEsol": 0.0, "RPBE": 0.0}}, {"defect": "Si in place of Al, with one Al vacancy", "searched": {"PET-MAD": {"starts": 20, "forms": 6, "paths": 12}, "r²SCAN": {"forms": 5, "paths": 2, "further_tops_looked_at": 1}}, "forms": [{"form": "A", "Si": {"neighbours_A": {"Al": [2.75, 2.75, 2.75, 2.76, 2.81, 2.82, 2.83, 2.83, 2.83, 2.83, 2.83]}, "next_atom_beyond_those_A": 3.94, "Voronoi_volume_A3": 16.6, "from_the_nearest_Al_site_A": 0.04}, "emptiest_Al_site_before_it_was_emptied": {"neighbours_A": {"Al": [2.82, 2.82, 2.82, 2.82, 2.82, 2.82, 2.82, 2.82, 2.82, 2.82, 2.82, 2.82]}, "next_atom_beyond_those_A": 3.99, "Voronoi_volume_A3": 15.9}, "nearest_atom_to_that_site_now_A": 2.75, "Si_to_that_A": 2.79, "over_the_lowest_form_eV": {"r²SCAN": 0.0}}, {"form": "B", "Si": {"neighbours_A": {"Al": [2.79, 2.8, 2.81, 2.81, 2.81, 2.81, 2.81, 2.81, 2.81, 2.82, 2.83, 2.83]}, "next_atom_beyond_those_A": 3.98, "Voronoi_volume_A3": 15.7, "from_the_nearest_Al_site_A": 0.01}, "emptiest_Al_site_before_it_was_emptied": {"neighbours_A": {"Al": [2.82, 2.82, 2.82, 2.82, 2.82, 2.82, 2.82, 2.82, 2.82, 2.82, 2.82, 2.82]}, "next_atom_beyond_those_A": 3.99, "Voronoi_volume_A3": 15.9}, "nearest_atom_to_that_site_now_A": 2.78, "Si_to_that_A": 4.9, "over_the_lowest_form_eV": {"r²SCAN": 0.08}}, {"form": "C", "Si": {"neighbours_A": {"Al": [2.8, 2.8, 2.8, 2.8, 2.8, 2.81, 2.81, 2.81, 2.81, 2.82, 2.82, 2.82]}, "next_atom_beyond_those_A": 3.97, "Voronoi_volume_A3": 15.7, "from_the_nearest_Al_site_A": 0.01}, "emptiest_Al_site_before_it_was_emptied": {"neighbours_A": {"Al": [2.82, 2.82, 2.82, 2.82, 2.82, 2.82, 2.82, 2.82, 2.82, 2.82, 2.82, 2.82]}, "next_atom_beyond_those_A": 3.99, "Voronoi_volume_A3": 15.9}, "nearest_atom_to_that_site_now_A": 2.78, "Si_to_that_A": 4.01, "over_the_lowest_form_eV": {"r²SCAN": 0.09}}], "lowest_form_over_the_lowest_state_of_Si_here_eV": {"r²SCAN": 0.66, "PBEsol": 0.71, "RPBE": 0.59}, "main_hops": [{"hop": 1, "between_forms": ["A", "A"], "atoms_that_move_A": [["Si", 2.75]], "Si_at_the_top": {"neighbours_A": {"Al": [2.52, 2.52, 2.53, 2.53, 3.04, 3.05, 3.06, 3.07]}, "next_atom_beyond_those_A": 3.71, "Voronoi_volume_A3": 19.4}, "top_over_its_two_ends_eV": {"r²SCAN": [0.63, 0.63]}, "top_over_the_lowest_form_eV": {"r²SCAN": 0.63}}, {"hop": 2, "between_forms": ["A", "A"], "atoms_that_move_A": [["Al", 2.69]], "Al_at_the_top": {"neighbours_A": {"Si": [2.52], "Al": [2.58, 2.59, 2.63, 3.01, 3.02, 3.12, 3.12]}, "next_atom_beyond_those_A": 3.61, "Voronoi_volume_A3": 19.9}, "top_over_its_two_ends_eV": {"r²SCAN": [0.69, 0.69]}, "top_over_the_lowest_form_eV": {"r²SCAN": 0.69}}], "lowest_route_in_any_direction": {"hops_in_a_repeat": 4, "repeat_A": 2.83, "highest_hop": 2, "migration_barrier_eV": {"r²SCAN": 0.69, "PBEsol": 0.57, "RPBE": 0.52}}}, {"defect": "Si as an interstitial, or on a site beside an interstitial Al atom", "not_calculated": "The learned potential put this defect's forms, and any routes that it found, over 1 eV above another's."}], "at_the_boundary": [{"defect": "Si on a site", "searched": {"PET-MAD": {"starts": 22, "forms": 6}, "r²SCAN": {"forms": 2}}, "forms": [{"form": "A", "Si": {"height_A": 0.66, "neighbours_A": {"Al": [2.61, 2.69, 2.7, 2.73, 2.74, 2.75, 2.81, 2.82, 2.82, 2.84]}, "next_atom_beyond_those_A": 3.91, "Voronoi_volume_A3": 16.1, "from_the_nearest_Al_site_A": 0.06}, "over_the_lowest_form_eV": {"r²SCAN": 0.0}}, {"form": "B", "Si": {"height_A": 1.35, "neighbours_A": {"Al": [2.63, 2.68, 2.72, 2.73, 2.75, 2.75, 2.8, 2.82, 2.84, 2.85]}, "next_atom_beyond_those_A": 3.67, "Voronoi_volume_A3": 16.6, "from_the_nearest_Al_site_A": 0.12}, "over_the_lowest_form_eV": {"r²SCAN": 0.04}}], "lowest_form_over_the_lowest_state_of_Si_here_eV": {"r²SCAN": 0.0, "PBEsol": 0.0, "RPBE": 0.0}}, {"defect": "Si in place of Al, with one Al vacancy", "searched": {"PET-MAD": {"starts": 148, "forms": 139, "paths": 578}, "r²SCAN": {"forms": 14, "paths": 12, "further_tops_looked_at": 21}}, "forms": [{"form": "A", "Si": {"height_A": 0.65, "neighbours_A": {"Al": [2.61, 2.63, 2.68, 2.68, 2.73, 2.75, 2.79, 2.82, 2.89]}, "next_atom_beyond_those_A": 3.86, "Voronoi_volume_A3": 17.4, "from_the_nearest_Al_site_A": 0.06}, "emptiest_Al_site_before_it_was_emptied": {"height_A": 1.24, "neighbours_A": {"Al": [2.68, 2.76, 2.76, 2.8, 2.82, 2.82, 2.82, 2.82, 2.87, 2.87]}, "next_atom_beyond_those_A": 3.53, "Voronoi_volume_A3": 17.5}, "nearest_atom_to_that_site_now_A": 2.57, "Si_to_that_A": 2.72, "over_the_lowest_form_eV": {"r²SCAN": 0.0}}, {"form": "B", "Si": {"height_A": 0.64, "neighbours_A": {"Al": [2.58, 2.62, 2.68, 2.7, 2.71, 2.72, 2.75, 2.75, 2.75]}, "next_atom_beyond_those_A": 3.54, "Voronoi_volume_A3": 16.0, "from_the_nearest_Al_site_A": 0.12, "Bader_charge_e": -2.23}, "emptiest_Al_site_before_it_was_emptied": {"height_A": 0.6, "neighbours_A": {"Al": [2.68, 2.76, 2.76, 2.79, 2.79, 2.8, 2.82, 2.82, 2.82, 2.82]}, "next_atom_beyond_those_A": 3.89, "Voronoi_volume_A3": 16.9}, "nearest_atom_to_that_site_now_A": 1.82, "Si_to_that_A": 2.93, "host_atoms_well_off_their_sites": 1, "over_the_lowest_form_eV": {"r²SCAN": 0.05}}, {"form": "C", "Si": {"height_A": 0.66, "neighbours_A": {"Al": [2.58, 2.62, 2.68, 2.7, 2.7, 2.72, 2.74, 2.74, 2.8]}, "next_atom_beyond_those_A": 3.8, "Voronoi_volume_A3": 16.2, "from_the_nearest_Al_site_A": 0.09}, "emptiest_Al_site_before_it_was_emptied": {"height_A": 0.6, "neighbours_A": {"Al": [2.68, 2.76, 2.76, 2.79, 2.79, 2.8, 2.82, 2.82, 2.82, 2.82]}, "next_atom_beyond_those_A": 3.89, "Voronoi_volume_A3": 16.9}, "nearest_atom_to_that_site_now_A": 2.42, "Si_to_that_A": 2.89, "over_the_lowest_form_eV": {"r²SCAN": 0.06}}, {"form": "D", "Si": {"height_A": 1.35, "neighbours_A": {"Al": [2.65, 2.68, 2.73, 2.73, 2.74, 2.75, 2.82, 2.82, 2.84, 2.84]}, "next_atom_beyond_those_A": 3.67, "Voronoi_volume_A3": 16.7, "from_the_nearest_Al_site_A": 0.12}, "emptiest_Al_site_before_it_was_emptied": {"height_A": 1.24, "neighbours_A": {"Al": [2.68, 2.76, 2.76, 2.8, 2.82, 2.82, 2.82, 2.82, 2.87, 2.87]}, "next_atom_beyond_those_A": 3.53, "Voronoi_volume_A3": 17.5}, "nearest_atom_to_that_site_now_A": 2.59, "Si_to_that_A": 5.15, "over_the_lowest_form_eV": {"r²SCAN": 0.13}}, {"form": "E", "Si": {"height_A": 0.6, "neighbours_A": {"Al": [2.68, 2.68, 2.74, 2.75, 2.76, 2.77, 2.77, 2.8, 2.81]}, "next_atom_beyond_those_A": 3.9, "Voronoi_volume_A3": 19.2, "from_the_nearest_Al_site_A": 0.04}, "emptiest_Al_site_before_it_was_emptied": {"height_A": 1.24, "neighbours_A": {"Al": [2.68, 2.76, 2.76, 2.8, 2.82, 2.82, 2.82, 2.82, 2.87, 2.87]}, "next_atom_beyond_those_A": 3.53, "Voronoi_volume_A3": 17.5}, "nearest_atom_to_that_site_now_A": 2.66, "Si_to_that_A": 2.71, "over_the_lowest_form_eV": {"r²SCAN": 0.14}}, {"form": "F", "Si": {"height_A": 1.36, "neighbours_A": {"Al": [2.66, 2.75, 2.75, 2.76, 2.77, 2.77, 2.78, 2.79, 2.79]}, "next_atom_beyond_those_A": 3.72, "Voronoi_volume_A3": 19.2, "from_the_nearest_Al_site_A": 0.15}, "emptiest_Al_site_before_it_was_emptied": {"height_A": 0.6, "neighbours_A": {"Al": [2.68, 2.76, 2.76, 2.79, 2.79, 2.8, 2.82, 2.82, 2.82, 2.82]}, "next_atom_beyond_those_A": 3.89, "Voronoi_volume_A3": 16.9}, "nearest_atom_to_that_site_now_A": 2.62, "Si_to_that_A": 2.71, "over_the_lowest_form_eV": {"r²SCAN": 0.32}}, {"form": "G", "Si": {"height_A": 0.01, "neighbours_A": {"Al": [2.63, 2.66, 2.74, 2.74, 2.76, 2.96, 3.1, 3.23]}, "next_atom_beyond_those_A": 3.32, "Voronoi_volume_A3": 20.7, "from_the_nearest_Al_site_A": 1.42}, "emptiest_Al_site_before_it_was_emptied": {"height_A": 0.6, "neighbours_A": {"Al": [2.68, 2.76, 2.76, 2.79, 2.79, 2.8, 2.82, 2.82, 2.82, 2.82]}, "next_atom_beyond_those_A": 3.89, "Voronoi_volume_A3": 16.9}, "nearest_atom_to_that_site_now_A": 1.72, "Si_to_that_A": 1.72, "over_the_lowest_form_eV": {"r²SCAN": 0.44}}], "lowest_form_over_the_lowest_state_of_Si_here_eV": {"r²SCAN": 0.43, "PBEsol": 0.41, "RPBE": 0.37}, "main_hops": [{"hop": 1, "between_forms": ["B", "A"], "atoms_that_move_A": [["Al", 2.4], ["Al", 1.0]], "Al_at_the_top": {"height_A": 0.51, "neighbours_A": {"Si": [2.59], "Al": [2.62, 2.64, 2.76, 3.03, 3.04, 3.09, 3.17]}, "next_atom_beyond_those_A": 3.35, "Voronoi_volume_A3": 19.8}, "top_over_its_two_ends_eV": {"r²SCAN": [0.3, 0.35]}, "top_over_the_lowest_form_eV": {"r²SCAN": 0.35}}, {"hop": 2, "between_forms": ["B", "C"], "atoms_that_move_A": [["Si", 3.0], ["Al", 0.95]], "Si_at_the_top": {"height_A": 0.49, "neighbours_A": {"Al": [2.47, 2.52, 2.55, 2.56, 2.58]}, "next_atom_beyond_those_A": 3.14, "Voronoi_volume_A3": 18.9}, "top_over_its_two_ends_eV": {"r²SCAN": [0.3, 0.29]}, "top_over_the_lowest_form_eV": {"r²SCAN": 0.35}}, {"hop": 3, "between_forms": ["G", "F"], "atoms_that_move_A": [["Si", 1.51]], "Si_at_the_top": {"height_A": 0.52, "neighbours_A": {"Al": [2.75, 2.76, 2.83, 2.85, 2.89, 2.9, 3.03, 3.21, 3.25, 3.33, 3.39, 3.4]}, "next_atom_beyond_those_A": 3.54, "Voronoi_volume_A3": 20.3, "Bader_charge_e": -0.91}, "top_over_its_two_ends_eV": {"r²SCAN": [0.09, 0.21]}, "top_over_the_lowest_form_eV": {"r²SCAN": 0.53}}, {"hop": 4, "between_forms": ["G", "E"], "atoms_that_move_A": [["Si", 1.75]], "Si_at_the_top": {"height_A": 0.17, "neighbours_A": {"Al": [2.62, 2.62, 2.67, 2.87, 2.89, 2.91]}, "next_atom_beyond_those_A": 3.32, "Voronoi_volume_A3": 20.9}, "top_over_its_two_ends_eV": {"r²SCAN": [0.11, 0.41]}, "top_over_the_lowest_form_eV": {"r²SCAN": 0.55}}, {"hop": 5, "between_forms": ["one that isn't listed", "E"], "atoms_that_move_A": [["Al", 2.79]], "Al_at_the_top": {"height_A": 0.81, "neighbours_A": {"Al": [2.6, 2.61, 2.7, 2.77], "Si": [2.86]}, "next_atom_beyond_those_A": 3.2, "Voronoi_volume_A3": 21.1}, "top_over_the_lowest_form_eV": {"r²SCAN": 0.56}}, {"hop": 6, "between_forms": ["D", "F"], "atoms_that_move_A": [["Al", 2.69]], "Al_at_the_top": {"height_A": 0.34, "neighbours_A": {"Al": [2.59, 2.66, 2.72, 2.8, 2.81]}, "next_atom_beyond_those_A": 3.18, "Voronoi_volume_A3": 20.8}, "top_over_its_two_ends_eV": {"r²SCAN": [0.5, 0.32]}, "top_over_the_lowest_form_eV": {"r²SCAN": 0.63}}], "lowest_route_along_[1-10]": {"hops_in_a_repeat": 5, "repeat_A": {"[1-10]": 2.82, "[11-4]": 0.0}, "highest_hop": 2, "migration_barrier_eV": {"r²SCAN": 0.35, "PBEsol": 0.39, "RPBE": 0.31}}, "lowest_route_along_[11-4]": {"hops_in_a_repeat": 22, "repeat_A": {"[1-10]": 2.83, "[11-4]": 8.47}, "highest_hop": 6, "migration_barrier_eV": {"r²SCAN": 0.63, "PBEsol": 0.64, "RPBE": 0.56}}}, {"defect": "Si as an interstitial, or on a site beside an interstitial Al atom", "searched": {"PET-MAD": {"starts": 137, "forms": 28, "paths": 460}, "r²SCAN": {"forms": 9, "paths": 6, "further_tops_looked_at": 6}}, "forms": [{"form": "A", "Si": {"height_A": 0.51, "neighbours_A": {"Al": [2.43, 2.47, 2.48, 2.54, 2.6, 2.6, 2.61, 2.62]}, "next_atom_beyond_those_A": 3.51, "Voronoi_volume_A3": 14.1, "from_the_nearest_Al_site_A": 2.12}, "over_the_lowest_form_eV": {"r²SCAN": 0.0}}, {"form": "B", "Si": {"height_A": 2.07, "neighbours_A": {"Al": [2.5, 2.56, 2.66, 2.69, 2.72, 2.77, 2.79, 2.8, 2.83, 3.09]}, "next_atom_beyond_those_A": 3.28, "Voronoi_volume_A3": 15.3, "from_the_nearest_Al_site_A": 0.44}, "Al_atom_farthest_off_a_site": {"height_A": 0.61, "neighbours_A": {"Al": [2.49, 2.51, 2.59, 2.64, 2.67, 2.74, 2.92, 3.07, 3.1], "Si": [2.5]}, "next_atom_beyond_those_A": 3.79, "Voronoi_volume_A3": 14.9, "from_the_nearest_Al_site_A": 2.07}, "Si_to_that_A": 2.5, "host_atoms_well_off_their_sites": 1, "over_the_lowest_form_eV": {"r²SCAN": 0.57}}, {"form": "C", "Si": {"height_A": 2.0, "neighbours_A": {"Al": [2.74, 2.74, 2.75, 2.8, 2.81, 2.83, 2.84, 2.85, 2.86, 2.87, 2.9]}, "next_atom_beyond_those_A": 3.62, "Voronoi_volume_A3": 16.9, "from_the_nearest_Al_site_A": 0.2}, "Al_atom_farthest_off_a_site": {"height_A": 0.52, "neighbours_A": {"Al": [2.48, 2.52, 2.55, 2.59, 2.63, 2.64, 2.66, 2.66]}, "next_atom_beyond_those_A": 3.41, "Voronoi_volume_A3": 14.9, "from_the_nearest_Al_site_A": 2.11}, "Si_to_that_A": 3.62, "host_atoms_well_off_their_sites": 1, "over_the_lowest_form_eV": {"r²SCAN": 0.71}}], "lowest_form_over_the_lowest_state_of_Si_here_eV": {"r²SCAN": 0.27, "PBEsol": 0.23, "RPBE": 0.19}, "main_hops": [{"hop": 1, "between_forms": ["A", "A"], "atoms_that_move_A": [["Si", 2.8]], "Si_at_the_top": {"height_A": 0.67, "neighbours_A": {"Al": [2.35, 2.37, 2.47, 2.56, 2.56, 2.69, 2.7]}, "next_atom_beyond_those_A": 3.4, "Voronoi_volume_A3": 15.1}, "top_over_its_two_ends_eV": {"r²SCAN": [0.54, 0.54]}, "top_over_the_lowest_form_eV": {"r²SCAN": 0.54}}, {"hop": 2, "between_forms": ["A", "C"], "atoms_that_move_A": [["Al", 2.79], ["Si", 2.64], ["Al", 2.33]], "Si_at_the_top": {"height_A": 1.2, "neighbours_A": {"Al": [2.59, 2.62, 2.63, 2.67, 2.69, 2.77, 2.81, 3.05, 3.09]}, "next_atom_beyond_those_A": 3.37, "Voronoi_volume_A3": 17.2}, "top_over_its_two_ends_eV": {"r²SCAN": [0.97, 0.26]}, "top_over_the_lowest_form_eV": {"r²SCAN": 0.97}}, {"hop": 3, "between_forms": ["C", "B"], "atoms_that_move_A": [["Al", 2.45], ["Al", 2.13]], "Al_at_the_top": {"height_A": 0.62, "neighbours_A": {"Al": [2.46, 2.5, 2.71, 2.71, 2.73, 2.74, 2.91, 3.1]}, "next_atom_beyond_those_A": 3.38, "Voronoi_volume_A3": 17.1}, "top_over_its_two_ends_eV": {"r²SCAN": [0.3, 0.44]}, "top_over_the_lowest_form_eV": {"r²SCAN": 1.01}}], "lowest_route_along_[1-10]": {"hops_in_a_repeat": 1, "repeat_A": {"[1-10]": 2.82, "[11-4]": 0.0}, "highest_hop": 1, "migration_barrier_eV": {"r²SCAN": 0.54, "PBEsol": 0.45, "RPBE": 0.43}}, "lowest_route_along_[11-4]": {"hops_in_a_repeat": 10, "repeat_A": {"[1-10]": 8.47, "[11-4]": 8.47}, "highest_hop": 3, "migration_barrier_eV": {"r²SCAN": 1.01, "PBEsol": 0.8, "RPBE": 0.76}}}], "result": {"in the perfect crystal": {"carried_in_r²SCAN_by": "Si in place of Al, with one Al vacancy", "activation_energy_eV": {"r²SCAN": 1.35, "PBEsol": 1.28, "RPBE": 1.11}}, "along [1-10]": {"carried_in_r²SCAN_by": "Si in place of Al, with one Al vacancy", "activation_energy_eV": {"r²SCAN": 0.78, "PBEsol": 0.68, "RPBE": 0.62}}, "along [11-4]": {"carried_in_r²SCAN_by": "Si in place of Al, with one Al vacancy", "activation_energy_eV": {"r²SCAN": 1.06, "PBEsol": 1.03, "RPBE": 0.93}}, "segregation_energy_eV_negative_if_bound": {"r²SCAN": -0.25, "PBEsol": -0.2, "RPBE": -0.2}, "easiest_top_over_the_lowest_state_in_the_perfect_crystal_eV": {"r²SCAN": 0.53, "PBEsol": 0.48, "RPBE": 0.42}, "easiest_direction_less_the_perfect_crystal_eV": {"r²SCAN": -0.56, "PBEsol": -0.6, "RPBE": -0.5}, "agreement": "The methods agree on the sign. In r²SCAN, PBEsol and RPBE the activation energy is lower along the boundary. They span 0.10 eV, or 17% of the largest.", "with_the_segregation_energy_counted": {"about": "That difference plus the segregation energy is the change in the activation energy of the flux of Si, while it's dilute and in equilibrium with the perfect crystal. A strongly bound one soon fills its sites, and then gains less.", "easiest_direction_less_the_perfect_crystal_eV": {"r²SCAN": -0.82, "PBEsol": -0.8, "RPBE": -0.69}, "agreement": "The methods agree on the sign. In r²SCAN, PBEsol and RPBE that flux has a lower activation energy along the boundary. They span 0.13 eV, or 16% of the largest."}, "log10_rates": {"about": "The common logarithm of (kT/h) exp(−E/kT), per second, with that activation energy as E. The prefactor is assumed, and entropies and correlation are left out, so it may be off by a few powers of ten.", "at_100_C": {"easiest direction": {"r²SCAN": 2.4, "PBEsol": 3.7, "RPBE": 4.5, "spread": 2.1}, "perfect crystal": {"r²SCAN": -5.3, "PBEsol": -4.4, "RPBE": -2.1, "spread": 3.2}}, "at_400_C": {"easiest direction": {"r²SCAN": 7.3, "PBEsol": 8.1, "RPBE": 8.5, "spread": 1.2}, "perfect crystal": {"r²SCAN": 3.0, "PBEsol": 3.6, "RPBE": 4.8, "spread": 1.8}}}}, "structures": {"of": "Si in place of Al, with one Al vacancy, at the boundary, relaxed in r²SCAN", "cell_A": [[5.6493, 8.4739, 0.0], [-5.6493, 8.4739, 0.0], [0.0, 0.0, 27.4656]], "boundary_at_z_A": 13.73, "symbols": "Al Al Al Al Al Al Al Al Al Al Al Al Al Al Al Al Al Al Al Al Al Al Al Al Al Al Al Al Al Al Al Al Al Al Al Al Al Al Al Al Al Al Al Al Al Al Al Al Al Al Al Al Al Al Al Al Al Al Al Al Al Al Al Al Al Al Al Al Al Al Al Al Al Al Al Al Al Al Al Al Al Al Al Al Al Al Al Al Al Al Al Al Al Al Al Al Al Al Al Al Al Al Al Al Al Al Al Al Al Al Al Al Al Al Al Al Al Al Al Al Al Al Al Al Al Al Al Al Al Al Al Al Al Al Al Al Al Al Al Al Al Al Al Al Al Al Al Al Al Al Al Al Al Al Al Al Al Al Si", "lowest_form_A": [[-1.41, 13.68, 0.6], [-2.82, 15.96, 1.24], [-1.41, 9.91, 1.79], [-2.82, 14.15, 25.67], [-1.41, 11.72, 26.23], [-2.82, 9.44, 26.87], [1.41, 5.2, 0.6], [0.0, 7.48, 1.24], [1.41, 1.44, 1.79], [0.0, 5.68, 25.67], [1.41, 3.25, 26.23], [0.0, 0.96, 26.87], [1.41, 13.68, 0.6], [0.0, 15.96, 1.24], [1.41, 9.91, 1.79], [0.0, 14.15, 25.67], [1.41, 11.72, 26.23], [0.0, 9.44, 26.87], [4.24, 13.68, 0.6], [2.82, 15.96, 1.24], [4.24, 9.91, 1.79], [2.82, 14.15, 25.67], [4.24, 11.72, 26.23], [2.82, 9.44, 26.87], [-2.82, 12.22, 2.52], [-1.41, 14.58, 3.25], [-2.82, 8.5, 3.85], [-1.41, 10.82, 4.54], [-2.82, 13.17, 5.22], [-1.41, 15.55, 5.87], [-2.82, 9.43, 6.54], [-1.41, 11.78, 7.23], [-2.82, 14.13, 7.88], [-1.41, 16.5, 8.55], [-2.83, 10.38, 9.22], [-1.41, 12.73, 9.92], [-2.78, 15.06, 10.56], [-1.42, 8.98, 11.22], [-2.81, 11.31, 11.92], [-1.42, 11.82, 14.25], [-2.83, 9.48, 14.94], [-1.45, 15.5, 15.48], [-2.84, 13.2, 16.21], [-1.43, 10.85, 16.94], [-2.84, 16.93, 17.51], [-1.42, 14.6, 18.23], [-2.84, 12.25, 18.91], [-1.42, 9.88, 19.57], [-2.84, 16.01, 20.24], [-1.42, 13.65, 20.91], [-2.83, 11.3, 21.58], [-1.42, 8.93, 22.25], [-2.83, 15.06, 22.92], [-1.42, 12.72, 23.62], [-2.82, 10.35, 24.21], [-1.42, 16.46, 24.94], [0.0, 3.75, 2.52], [1.42, 6.11, 3.26], [0.0, 0.02, 3.85], [1.42, 2.35, 4.54], [0.0, 4.7, 5.22], [1.42, 7.08, 5.88], [0.0, 0.95, 6.54], [1.41, 3.3, 7.22], [0.01, 5.65, 7.88], [1.43, 8.02, 8.57], [0.0, 1.9, 9.22], [1.43, 4.25, 9.93], [0.01, 6.62, 10.51], [1.4, 0.5, 11.27], [0.0, 2.83, 11.93], [1.48, 5.31, 12.57], [-0.03, 7.54, 13.12], [1.42, 3.28, 14.3], [0.0, 0.96, 14.9], [1.4, 7.01, 15.45], [-0.02, 4.72, 16.21], [1.39, 2.36, 16.94], [-0.02, 8.46, 17.55], [1.4, 6.12, 18.23], [-0.02, 3.77, 18.9], [1.4, 1.4, 19.57], [-0.01, 7.52, 20.24], [1.4, 5.18, 20.91], [-0.01, 2.83, 21.58], [1.41, 0.45, 22.25], [-0.01, 6.58, 22.92], [1.41, 4.25, 23.61], [-0.0, 1.88, 24.21], [1.41, 7.98, 24.95], [0.0, 12.22, 2.52], [1.42, 14.58, 3.25], [0.0, 8.5, 3.85], [1.42, 10.82, 4.54], [0.0, 13.17, 5.21], [1.42, 15.56, 5.88], [0.01, 9.42, 6.54], [1.42, 11.77, 7.21], [0.0, 14.13, 7.87], [1.41, 16.5, 8.56], [0.0, 10.37, 9.21], [1.41, 12.7, 9.9], [-0.01, 15.05, 10.51], [1.42, 8.98, 11.26], [-0.02, 11.29, 11.91], [1.39, 13.71, 12.49], [-0.11, 15.87, 13.11], [1.39, 11.74, 14.29], [-0.03, 9.48, 14.96], [1.39, 15.5, 15.49], [-0.02, 13.2, 16.2], [1.4, 10.83, 16.94], [-0.01, 16.93, 17.53], [1.4, 14.6, 18.23], [-0.01, 12.25, 18.9], [1.4, 9.88, 19.57], [-0.01, 16.0, 20.24], [1.4, 13.65, 20.91], [-0.01, 11.3, 21.58], [1.41, 8.93, 22.25], [-0.0, 15.06, 22.92], [1.41, 12.72, 23.61], [-0.0, 10.35, 24.21], [1.41, 16.46, 24.95], [2.82, 12.22, 2.52], [4.24, 14.58, 3.25], [2.83, 8.5, 3.85], [4.24, 10.82, 4.54], [2.83, 13.17, 5.21], [4.24, 15.55, 5.88], [2.83, 9.42, 6.55], [4.24, 11.77, 7.22], [2.83, 14.13, 7.88], [4.24, 16.5, 8.54], [2.83, 10.37, 9.22], [4.25, 12.72, 9.9], [2.83, 15.09, 10.5], [4.24, 8.98, 11.26], [2.82, 11.3, 11.91], [4.25, 13.72, 12.52], [2.81, 15.98, 13.13], [4.23, 11.72, 14.3], [2.8, 9.42, 14.85], [4.22, 15.5, 15.51], [2.8, 13.19, 16.2], [4.22, 10.82, 16.93], [2.81, 16.93, 17.55], [4.22, 14.6, 18.24], [2.81, 12.25, 18.9], [4.22, 9.87, 19.57], [2.81, 16.0, 20.24], [4.23, 13.65, 20.92], [2.82, 11.3, 21.58], [4.23, 8.93, 22.25], [2.82, 15.06, 22.92], [4.23, 12.73, 23.61], [2.82, 10.35, 24.21], [4.23, 16.46, 24.95], [-2.8, 15.97, 13.08]], "top_of_the_easiest_route_A": [[-1.41, 13.68, 0.6], [-2.82, 15.96, 1.24], [-1.41, 9.91, 1.79], [-2.82, 14.15, 25.67], [-1.41, 11.72, 26.23], [-2.82, 9.44, 26.87], [1.41, 5.2, 0.6], [0.0, 7.48, 1.24], [1.41, 1.44, 1.79], [0.0, 5.68, 25.67], [1.41, 3.25, 26.23], [0.0, 0.96, 26.87], [1.41, 13.68, 0.6], [0.0, 15.96, 1.24], [1.41, 9.91, 1.79], [0.0, 14.15, 25.67], [1.41, 11.72, 26.23], [0.0, 9.44, 26.87], [4.24, 13.68, 0.6], [2.82, 15.96, 1.24], [4.24, 9.91, 1.79], [2.82, 14.15, 25.67], [4.24, 11.72, 26.23], [2.82, 9.44, 26.87], [-2.83, 12.23, 2.52], [-1.42, 14.61, 3.26], [-2.83, 8.52, 3.85], [-1.42, 10.86, 4.54], [-2.83, 13.21, 5.22], [-1.42, 15.6, 5.88], [-2.84, 9.47, 6.55], [-1.43, 11.84, 7.23], [-2.84, 14.2, 7.92], [-1.43, 16.56, 8.56], [-2.84, 10.44, 9.22], [-1.43, 12.82, 9.93], [-2.84, 15.2, 10.63], [-1.43, 9.05, 11.22], [-2.83, 11.38, 11.91], [-1.43, 13.85, 12.65], [-1.41, 11.67, 14.3], [-2.82, 9.39, 14.99], [-1.42, 15.34, 15.55], [-2.84, 13.1, 16.22], [-1.42, 10.76, 16.97], [-2.84, 16.83, 17.5], [-1.42, 14.5, 18.25], [-2.83, 12.17, 18.91], [-1.42, 9.81, 19.58], [-2.83, 15.94, 20.23], [-1.41, 13.6, 20.92], [-2.82, 11.25, 21.58], [-1.41, 8.89, 22.25], [-2.83, 15.03, 22.92], [-1.41, 12.7, 23.61], [-2.82, 10.33, 24.21], [-1.41, 16.44, 24.94], [0.0, 3.76, 2.51], [1.41, 6.13, 3.25], [-0.0, 0.05, 3.85], [1.41, 2.38, 4.54], [-0.0, 4.74, 5.21], [1.41, 7.12, 5.88], [-0.01, 1.0, 6.54], [1.41, 3.37, 7.22], [-0.02, 5.72, 7.88], [1.4, 8.09, 8.56], [-0.0, 2.0, 9.19], [1.41, 4.33, 9.91], [-0.0, 6.68, 10.51], [1.38, 0.59, 11.25], [0.01, 2.94, 11.9], [1.43, 5.34, 12.64], [-0.03, 7.56, 13.1], [1.4, 3.17, 14.3], [1.4, 6.87, 15.38], [-0.02, 4.61, 16.21], [1.39, 2.26, 16.95], [-0.0, 8.36, 17.55], [1.4, 6.04, 18.21], [-0.01, 3.69, 18.9], [1.41, 1.33, 19.58], [-0.0, 7.47, 20.24], [1.41, 5.12, 20.91], [-0.0, 2.78, 21.58], [1.41, 0.41, 22.25], [-0.0, 6.55, 22.92], [1.41, 4.22, 23.61], [-0.0, 1.85, 24.21], [1.41, 7.97, 24.95], [-0.0, 12.23, 2.52], [1.41, 14.6, 3.25], [-0.0, 8.52, 3.85], [1.4, 10.86, 4.54], [-0.01, 13.22, 5.22], [1.4, 15.6, 5.88], [-0.01, 9.48, 6.55], [1.39, 11.84, 7.21], [-0.02, 14.2, 7.92], [1.39, 16.57, 8.56], [-0.02, 10.44, 9.22], [1.38, 12.81, 9.91], [-0.02, 15.2, 10.63], [1.4, 9.06, 11.24], [-0.03, 11.38, 11.91], [1.37, 13.81, 12.63], [0.06, 17.75, 14.81], [1.42, 11.64, 14.3], [0.01, 9.38, 14.99], [1.41, 15.35, 15.4], [0.01, 13.09, 16.22], [1.43, 10.73, 16.95], [0.0, 16.83, 17.5], [1.42, 14.51, 18.22], [0.0, 12.17, 18.91], [1.41, 9.8, 19.58], [-0.0, 15.94, 20.23], [1.42, 13.59, 20.91], [0.0, 11.25, 21.58], [1.41, 8.89, 22.25], [-0.0, 15.03, 22.92], [1.41, 12.7, 23.61], [0.0, 10.33, 24.21], [1.41, 16.44, 24.95], [2.82, 12.23, 2.52], [4.23, 14.6, 3.25], [2.82, 8.52, 3.85], [4.23, 10.86, 4.54], [2.82, 13.21, 5.21], [4.23, 15.6, 5.87], [2.82, 9.48, 6.54], [4.23, 11.84, 7.2], [2.81, 14.19, 7.87], [4.22, 16.56, 8.55], [2.79, 10.48, 9.18], [4.22, 12.8, 9.88], [2.79, 15.15, 10.52], [4.21, 9.15, 11.14], [2.78, 11.41, 11.9], [4.22, 13.74, 12.53], [2.81, 16.03, 13.11], [4.24, 11.63, 14.28], [2.78, 9.26, 14.8], [4.23, 15.41, 15.5], [2.84, 13.09, 16.21], [4.23, 10.68, 16.87], [2.82, 16.83, 17.55], [4.23, 14.5, 18.24], [2.83, 12.16, 18.9], [4.23, 9.8, 19.54], [2.82, 15.94, 20.24], [4.24, 13.59, 20.91], [2.83, 11.25, 21.57], [4.24, 8.89, 22.24], [2.82, 15.02, 22.92], [4.24, 12.7, 23.62], [2.83, 10.32, 24.21], [4.24, 16.44, 24.95], [-1.36, 16.34, 13.24]]}, "run_times": ["search for forms and paths on the learned potential PET-MAD, 22 runs (107 to 161 atoms): 2 to 857 s each on 8 vCPUs (AMD EPYC, Intel Xeon).", "search for forms and paths on the learned potential PET-MAD, 2 runs (159 to 161 atoms): 3,825 to 4,318 s each on 16 vCPUs (AMD EPYC).", "r²SCAN relaxations of forms, paths and saddles in the DFT code, 27 runs (107 to 161 atoms): 21 to 1,125 s each on 8 vCPUs (AMD EPYC).", "r²SCAN single point, with a search for lower electronic states, in the DFT code, 20 runs (159 to 161 atoms): 13 to 21 s each on one H200.", "PBEsol stresses of the perfect crystal, for its lattice, in the DFT code (1 atoms): 4 s on 16 vCPUs (AMD EPYC).", "PBEsol single point, with a search for lower electronic states, in the DFT code, 10 runs (159 to 161 atoms): 13 to 20 s each on one H200.", "RPBE stresses of the perfect crystal, for its lattice, in the DFT code (1 atoms): 4 s on 16 vCPUs (AMD EPYC).", "RPBE single point, with a search for lower electronic states, in the DFT code, 11 runs (159 to 161 atoms): 12 to 20 s each on one H200.", "r²SCAN single point, with a search for lower electronic states, in the DFT code (159 atoms): 18 s on one H100.", "PBEsol single point, with a search for lower electronic states, in the DFT code (161 atoms): 14 s on one H100.", "r²SCAN single point, with a search for lower electronic states, in the DFT code (160 atoms): 110 s on 16 vCPUs (AMD EPYC).", "PBEsol single point, with a search for lower electronic states, in the DFT code (160 atoms): 86 s on 16 vCPUs (AMD EPYC).", "RPBE single point, with a search for lower electronic states, in the DFT code (160 atoms): 78 s on 16 vCPUs (AMD EPYC).", "r²SCAN single point, with a search for lower electronic states, in the DFT code, 7 runs (107 to 108 atoms): 76 to 95 s each on 8 vCPUs (AMD EPYC).", "PBEsol single point, with a search for lower electronic states, in the DFT code, 5 runs (107 to 108 atoms): 37 to 47 s each on 8 vCPUs (AMD EPYC).", "RPBE single point, with a search for lower electronic states, in the DFT code, 5 runs (107 to 108 atoms): 39 to 50 s each on 8 vCPUs (AMD EPYC)."]}